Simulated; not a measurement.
{"reaction": "Mo(EtCp)2 + H2O → MoH(EtCp)2(OH)", "what": "Oxidative addition in the gas: the metal inserts into the O–H bond of H2O.", "abbreviations": {"EtCp": "ethylcyclopentadienyl, C7H9"}, "about": "One reaction of two uncharged molecules in the gas. The first is a precursor for atomic layer or chemical vapour deposition, a fragment of one or the product of its earlier exchanges, and the other a co-reactant, etchant, by-product or radical that it may meet. Such reactions run where doses overlap, and are only analogues of those on a surface. The reaction was listed by rule, so the same pair may react faster in another way, and its molecules may never have been made. Each is taken as a monomer, though some, such as BH3 and many of Al's, dimerise. Formulas show which atoms are joined, and no multiple bonds.", "method": {"program": "PySCF 2.15.1, in Gaussian basis sets with density fitting. Elements beyond Kr have scalar-relativistic core potentials, and lighter ones no relativity.", "search": "The learned potential OrbMol-v2 searched each molecule's shapes, conformers and spins. It sought the path from random guesses with the bonds half made, and by drawing the free molecules together, and followed each saddle down on both sides. Isomers of one complex are taken to interconvert freely.", "structures": "The lowest few forms of each molecule and the lowest path's saddles were relaxed in ωB97X-D3(BJ), in def2-TZVP with def2-SVP on C and H. So were that path's intermediates, and the reactants' complex and the deepest one where the potential binds them by over 34 kJ/mol, in one whole spin. That functional also gave the harmonic vibrations (by finite differences), the dipoles, the Mayer bond orders and the Hirshfeld charges, whose free atoms are spherical, spin-restricted Hartree–Fock ones.", "energies": "Single points on those structures in def2-TZVPD, with no counterpoise correction. ωB97M-V is the main method, and each molecule has the spin that is lowest in it. Open shells are unrestricted, and so is a singlet saddle, pair's complex or molecule with a partly filled d shell, where ωB97X-D3(BJ) finds that lower. Those states were tested for stability only in that functional, from which the others start. The d⁰ molecules of Cr, Ru and Os were tested too, unless a doubt says otherwise, but are taken as open shells only where all four functionals prefer that by 8 kJ/mol or more, since exact exchange favours it. Other singlet molecules are restricted and untested. r²SCAN has no exact exchange, and usually puts barriers too low. Spin–orbit coupling is left out, but for the levels of free O, OH and halogen atoms, which are from separate first-order PBE0 runs in our DFT code.", "thermal_terms": "Ideal gases at 1 bar, of rigid rotors with unscaled harmonic vibrations, each in one conformer. The entropy of modes under about 100 cm⁻¹ is damped by Grimme's formula. All the methods share these terms.", "rates": "Transition-state theory from the free reactants over each saddle, with Eckart's tunnelling. That is in series with their meeting, as hard spheres 5 Å across, and with the products' parting, by detailed balance with such a meeting (or for a single product, with its falling apart at kT/h). They're forward rates, in the limit of high pressure, with any complex in a steady state. An error of 10 kJ/mol changes one eightfold at 300 °C. The shared entropies' error can be tenfold too, and isn't in the spread."}, "known_errors": ["Against measurements on small molecules, ωB97M-V missed three of our five marks. Its reaction enthalpies are off by 7 kJ/mol on average (8%) in 27 cases with no transition metal, which passed, and by 20 (24%) in 14 with one, which missed. Its 16 rates of abstraction are off threefold on average, which passed. Its 12 other rates are off twentyfold, and their changes between like cases by 106%, which missed. The worst are its only two of transition metals: Ti(NMe2)4 with NH3 is ten million times too slow, for no known reason, and Fe(CO)4 with H2, which changes spin, 20,000 times too fast. Its 20 activation energies are off by 7 kJ/mol (42%), which missed. In that order CCSD(T), which lacks that Ti case, is off by 6%, 16%, elevenfold, eightfold and 21%. Four more cases have no calculated rate. Nearly all the rates are of silanes and germanes, and none is of Mo, W, Ru, Rh or Ir, nor of an exchange between centres, a silylation, an addition to an oxo or a transfer of O.", "In 47 random cases with a rate, most of them small, a separate search from other random starts gave one over ten times higher in 1 (2%), by 300,000 times, and over ten times lower in 2.", "DFT refines only the potential's lowest saddle for a stage, unless that fails. "], "molecules": {"Mo(EtCp)2": {"spin": "triplet", "other_spins_over_it_kJ_mol": {"singlet, as one determinant that mixes spins (⟨S²⟩ is 0.99 in ωB97M-V), so the pure spin's gap can be twice this": {"ωB97M-V": 29.4, "PW6B95-D3(BJ)": 28.2, "PBE0-D3(BJ)": 30.3, "r²SCAN-D4": 33.1}}, "charges_e": ["Mo +0.36"], "dipole_D": 1.06, "symmetry_number": 2}, "H2O": {"spin": "singlet", "reacting_bonds": ["O–H 0.96 Å, order 1.00"], "dipole_D": 2.05, "symmetry_number": 2}, "MoH(EtCp)2(OH)": {"spin": "singlet", "reacting_bonds": ["Mo–O 2.03 Å, order 0.83", "Mo–H 1.66 Å, order 0.85"], "charges_e": ["Mo +0.48"], "dipole_D": 1.63, "symmetry_number": 1}}, "the_parted_bond_in_the_product": "O–H 2.39 Å, order 0.00", "reaction_enthalpy_at_298_K_kJ_mol": {"ωB97M-V": -84.8, "PW6B95-D3(BJ)": -95.6, "PBE0-D3(BJ)": -83.8, "r²SCAN-D4": -113.2, "range": "29.4 kJ/mol, 31% of their mean size", "signs": "agree"}, "of_which_zero_point_kJ_mol": 12.1, "reaction_entropy_at_298_K_J_mol_K": -189.8, "ωB97M-V_reaction_free_energy_at_1_bar_kJ_mol": {"100 °C": -14.3, "200 °C": 4.1, "300 °C": 22.4, "400 °C": 40.4}, "paths": [{"whole_spin": "singlet", "tries": 224, "path": "The lowest found. A lower one may exist.", "stages": [{"saddle_between": "the reactants' complex and the product, by descents on the potential, whose saddle is like this one", "imaginary_mode_cm-1": "1329i", "enthalpy_over_the_free_reactants_at_298_K_kJ_mol": {"ωB97M-V": 58.6, "PW6B95-D3(BJ)": 44.4, "PBE0-D3(BJ)": 51.9, "r²SCAN-D4": 30.6, "range": "28.0 kJ/mol, 60% of their mean size", "signs": "agree"}, "of_which_zero_point_kJ_mol": 2.4, "entropy_at_298_K_J_mol_K": -172.5, "parting": ["O–H 1.32 Å, order 0.36"], "forming": ["Mo–O 2.22 Å, order 0.48", "Mo–H 1.75 Å, order 0.51"], "charge_on_the_first_reactants_atoms_e": 0.16, "structure_Å": "Mo 0.00 0.00 0.00; C -3.44 -1.50 -0.98; H -3.10 -0.50 -1.28; H -3.99 -1.39 -0.03; H -4.15 -1.88 -1.73; C -2.25 -2.45 -0.83; H -1.77 -2.60 -1.82; H -2.60 -3.45 -0.51; C -1.20 -1.96 0.13; C -1.40 -1.25 1.34; H -2.34 -0.81 1.66; C -0.15 -1.05 2.02; H -0.02 -0.57 2.99; C 0.86 -1.66 1.22; H 1.91 -1.74 1.47; C 0.21 -2.21 0.06; H 0.70 -2.78 -0.73; C 3.60 0.78 1.17; H 3.64 1.88 1.12; H 2.79 0.51 1.87; H 4.56 0.43 1.59; C 3.36 0.17 -0.21; H 3.44 -0.92 -0.16; H 4.15 0.50 -0.90; C 2.02 0.53 -0.80; C 1.31 1.76 -0.63; H 1.61 2.59 0.01; C 0.19 1.74 -1.52; H -0.58 2.52 -1.59; C 0.16 0.53 -2.24; H -0.55 0.25 -3.02; C 1.30 -0.22 -1.79; H 1.61 -1.19 -2.18; O -1.45 1.43 0.88; H -0.20 1.21 1.24; H -1.41 2.29 0.44"}]}, {"whole_spin": "triplet", "tries": 176, "path": "The lowest found. A lower one may exist.", "stages": [{"imaginary_mode_cm-1": "877i", "enthalpy_over_the_free_reactants_at_298_K_kJ_mol": {"ωB97M-V": 145.4, "PW6B95-D3(BJ)": 131.3, "PBE0-D3(BJ)": 137.6, "r²SCAN-D4": 107.2, "range": "38.2 kJ/mol, 29% of their mean size", "signs": "agree"}, "of_which_zero_point_kJ_mol": -2.7, "entropy_at_298_K_J_mol_K": -146.3, "parting": ["O–H 1.63 Å, order 0.17"], "forming": ["Mo–O 2.53 Å, order 0.44", "Mo–H 1.69 Å, order 0.70"], "charge_on_the_first_reactants_atoms_e": 0.35, "spin_on_them": 1.69, "structure_Å": "Mo 0.00 0.00 0.00; C 0.52 -3.92 -0.77; H 0.99 -3.15 -1.40; H -0.46 -4.17 -1.22; H 1.14 -4.82 -0.81; C 0.37 -3.43 0.66; H 1.37 -3.25 1.10; H -0.10 -4.21 1.28; C -0.45 -2.17 0.82; C -1.52 -1.75 -0.02; H -1.83 -2.22 -0.95; C -2.12 -0.59 0.56; H -2.97 -0.04 0.16; C -1.41 -0.29 1.76; H -1.63 0.54 2.45; C -0.39 -1.26 1.92; H 0.33 -1.31 2.74; C 1.72 2.40 2.20; H 0.80 3.01 2.31; H 1.48 1.36 2.47; H 2.45 2.79 2.92; C 2.27 2.45 0.78; H 3.17 1.82 0.72; H 2.57 3.48 0.52; C 1.30 1.96 -0.26; C -0.10 2.25 -0.34; H -0.66 2.89 0.34; C -0.64 1.59 -1.49; H -1.67 1.63 -1.83; C 0.42 0.87 -2.11; H 0.35 0.25 -3.00; C 1.61 1.11 -1.35; H 2.58 0.66 -1.54; O 2.35 -0.62 0.71; H 2.28 -1.31 1.38; H 1.24 -1.07 -0.40"}]}], "rates": {"whole_spin": "singlet", "°C": [100, 200, 300, 400], "log10_rate_constant_cm3_per_molecule_and_s": {"ωB97M-V": [-23.0, -21.3, -20.1, -19.2], "PW6B95-D3(BJ)": [-21.1, -19.8, -18.8, -18.1], "PBE0-D3(BJ)": [-22.1, -20.6, -19.5, -18.7], "r²SCAN-D4": [-19.1, -18.2, -17.6, -17.1], "range": [3.9, 3.1, 2.5, 2.1]}, "ωB97M-V_log10_chance_per_collision": [-13.7, -12.1, -10.9, -10.1], "ωB97M-V_limited_at_300_°C_by": "a saddle", "ωB97M-V_tunnelling_factor_at_the_highest_saddle": [3.8, 2.2, 1.7, 1.4]}, "doubts": ["A single product has to lose its energy in collisions, so at a reactor's low pressure the rate can be far lower, or the product may fall apart in another way.", "Some of these results are doubtful; see the notes after them."], "notes_on_the_results": {"doubts": ["The rate is the singlet path's, which the reactants in their lowest spins can reach only by a change of spin. That crossing wasn't calculated, and can make it far slower.", "The triplet path, which the reactants enter with no crossing, gives a log10 rate constant of -26.9 at 300 °C in ωB97M-V, which is what would remain if they never crossed on the way in."]}, "run_times": ["search over shapes, conformers and spins, with the learned potential OrbMol-v2, 2 runs (33 to 36 atoms): 263 to 402 s each on 16 vCPUs (AMD EPYC, Intel Xeon).", "ωB97X-D3(BJ) relaxations and vibrations, and single points in four functionals, in PySCF, 2 runs (33 to 36 atoms): 12,511 to 13,084 s each on 16 vCPUs (AMD EPYC).", "search over shapes, conformers and spins, with the learned potential OrbMol-v2 (3 atoms): 13 s on 4 vCPUs (Intel Xeon).", "ωB97X-D3(BJ) relaxations and vibrations, and single points in four functionals, in PySCF (3 atoms): 18 s on 4 vCPUs (AMD EPYC).", "search for a reaction's path, with the learned potential OrbMol-v2, 4 runs (36 atoms): 2,084 to 3,531 s each on 16 vCPUs (AMD EPYC).", "ωB97X-D3(BJ) saddle search and vibrations, and single points in four functionals, in PySCF, 2 runs (36 atoms): 5,191 to 12,056 s each on 16 vCPUs (AMD EPYC)."]}